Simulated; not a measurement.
{"film": "amorphous Ga–Zn oxide (Ga:Zn = 1:2)", "defect": "two H in an oxygen vacancy", "series": "Pairs of H in oxygen vacancies in amorphous Ga–Zn oxide (Ga:Zn = 1:2), from site to site", "method": "Plane-wave PAW DFT in our DFT code, at the one k-point (¼, ¼, ¼) and at the film's own fixed lattice. r²SCAN found the structures, with the middle of a smooth cutoff at 330 eV in the searches and then at 540 eV. HSE06, DD-PBE0 and HISS are single points at those structures, at 510 eV. DD-PBE0 has 1/ε∞ = 0.302 of exact exchange, by the film's calculated ε∞, and HISS is a double range-separated hybrid. An even number of electrons was relaxed without spin, and then tested for a lower magnetic state in r²SCAN, but in the hybrids only at saddles with a narrow gap. \"HSE06, relaxed\" is no single point, but has each structure converged again in HSE06. At each charge DFT relaxed starting structures about the site, and for a full shell that stayed there a learned potential proposed more. The lowest form at the site was taken, which needn't be the lowest in the cell. Where hops were searched, it then settled, step by step, into any lower minimum that it reaches with its electrons kept, either over less than 0.2 eV or, if that minimum is no hop away, by a way no higher than its lowest hop. Values are for the settled form unless they say otherwise. At charge 0 only forms with both H on metals were searched, and others may lie lower. At +2, which was searched less widely, the pair is H₂, or one H on metal with a hydroxyl near it. A hop moves an O or H by over 1.5 Å to another site, or changes what an H is bonded to. It keeps any trapped electrons at every minimum and saddle on its way, and in r²SCAN has a barrier back of at least 0.15 eV. Its barrier is r²SCAN's highest saddle over the start, with no zero-point energy or correction for images. Where it has several, those within 0.1 eV of that one were tested too, and some lower ones, as where its prefactor is large. Its rate adds the waiting time over any of them that lengthens the wait by a quarter or more in some method. An untested one may still be the slowest. A rate is along that one way, and counts no time in any minimum but the start. A hop's end may fall further. A single hop may be undone, so these aren't the activation energies of diffusion. Climbing-image nudged elastic bands (NEBs) ran towards the likeliest neighbouring minima. A saddle was sought at each hump, and any that converged was relaxed down both sides, until saddles, or NEBs with no hump, joined the two ends, or a few rounds had run. The lowest hops found are given, with each sort of end in turn. Rates are from harmonic transition-state theory with quantum modes and no thermal expansion, times Skodje and Truhlar's tunnelling factor for a parabolic barrier. A prefactor is one saddle's rate divided by exp(−barrier/kT), so it includes the zero-point energy, which the barrier leaves out. Every method's rate has r²SCAN's prefactor, in which any other mode within 15 cm⁻¹ of zero counts as 15. The modes are the whole cell's, at the lower cutoff. Structures and charges are r²SCAN's. In, Ga and Zn count as bonded to O within 2.65, 2.35 and 2.5 Å, and to H within 2.45, 2.2 and 2.25. A bond to O is broken or made if it passes that by 0.15 Å on both sides. Coordinates are in Å from the O, the vacant site, the H or the middle of two H.", "film's_making": "The film is modelled by 7 cubic, periodic and stoichiometric cells of 156 atoms, with no surface and no hydrogen of their own. A learned potential cooled each from a melt, at 30 K/ps from 1,900 to 700 K, at no pressure. Most compositions were cooled more slowly, but those like this one then tend to crystallise. 1 more of this film's cells was dropped for beginning to crystallise. r²SCAN relaxed the cells to zero pressure, though a cube keeps a shear stress of about 1 GPa, and aged them: it put a vacancy (neutral, and +2) or a proton at each O, or a hydride beside each metal atom, relaxed, undid that and relaxed again, and kept any form that was over 0.04 eV lower with no O–O or metal–metal bond. A wider search can still find lower ones. A sputtered or ALD film isn't made so, and its structure may differ.", "known_errors": "At 34 sites r²SCAN's search was repeated with twice the effort and another seed. Of their 50 lowest barriers, 37 stayed within 0.05 eV. The rest moved by a median of 24%, and three several-fold, mostly as the defect began in another form. At the full cutoff and with opposite finite differences, 12 hops' r²SCAN prefactors moved by 0.08 of a decade (root mean square; 20%), but the harmonic approximation itself wasn't tested. Converged again in cells eight times as large, in r²SCAN at the lower cutoff, 61 barriers moved by 0.10 eV (root mean square; 12% of their mean), and most where the defect rearranges the film widely. Nine more had saddles whose filled level lay over r²SCAN's conduction edge or within 0.3 eV of it, and at least four of those ionised. Even with their electrons kept at the defect, the nine fell by 25% on average (17% in HSE06 at those structures), and two by over 75%. At the same structures, 31 r²SCAN barriers differed in VASP by 0.05 eV (root mean square; 6%). Against the RPA at the same structures, 36 barriers of defects with H were on average 12% lower in r²SCAN, and 7 to 8% in HSE06 and DD-PBE0, while HISS's scattered by 12%. For 24 of bare vacancies, the root mean square difference was 5% in HSE06 and DD-PBE0, 10% in r²SCAN and 14% in HISS.", "lab_check": "We found no measured barrier or rate that is known to be this defect's, so these values are unchecked. Models of films' anneals and transistors' drift that were built on like calculations have missed their tests against measurements.", "cell": {"atoms": "Ga24 Zn48 O84", "side_Å": 12.56, "film's_density_g/cm³": 5.14}, "site": "cell 1, site 123 (GaZn3), an O that was chosen at random, apart from its cell's others", "charges": [{"charge": "0", "start": {"vacant_O_site_in_the_perfect_film": {"its_metals_(and_how_many_O_each_has)": "Ga at 1.89 Å (5 O), Zn at 1.96 Å (4 O), Zn at 2.01 Å (4 O), Zn at 2.02 Å (4 O)", "Bader_charge_e": -1.3, "electron's_potential_energy_over_the_mean_at_O_eV": 0.22}, "hydrogen_is": "two H on metals", "hydrogen": [{"nearest_O_Å": 2.676, "its_metals": "Zn at 1.71 Å (3 O), Zn at 1.72 Å (2 O)", "other_H_Å": 2.589, "Bader_charge_e": -0.45}, {"nearest_O_Å": 2.42, "its_metals": "Ga at 1.62 Å (4 O), Zn at 1.69 Å (2 O)", "other_H_Å": 2.589, "Bader_charge_e": -0.45}]}, "search": "61 relaxations at neighbouring places, 28 NEBs and 28 saddles", "ionising": "It can give electrons to the conduction band, as it becomes one H on metal and a hydroxyl. In r²SCAN the lowest such way found has its top 1.68 eV over the start. That is only an upper bound, and has no rate, since the band lies well over its true edge at this k-point.", "hops": [{"hop": "H moves among the metals", "saddles_on_the_way": 1, "H_moves_Å": [0.98, 2.73], "film's_change": {"furthest_move": "Zn by 1.19 Å", "move_over_0.5_Å": "2 Zn", "bonds_broken": "2 Zn–O", "bonds_made": "1 Zn–O"}, "saddle": {"its_unstable_mode_moves_most": "H", "hydrogen": [{"nearest_O_Å": 2.742, "its_metals": "Zn at 1.67 Å (3 O), Zn at 1.70 Å (2 O)", "other_H_Å": 2.698, "Bader_charge_e": -0.44}, {"nearest_O_Å": 2.503, "its_metals": "Zn at 1.62 Å (3 O)", "other_H_Å": 2.698, "Bader_charge_e": -0.44}], "atoms_within_3.5_Å_of_the_moving_H_xyz": "H 0.00 0.00 0.00; Zn 1.29 0.84 0.49; Ga -0.45 -0.88 2.27; O -0.25 -2.27 1.02; Zn -2.34 0.97 -0.50; O 1.24 -0.08 2.28; O -1.32 0.88 -2.07; H -1.58 2.14 0.48; Zn 0.08 2.13 -1.80; O 1.19 2.63 -0.24; Ga -0.84 -2.78 -0.64; Zn -1.53 1.98 2.15; Zn -0.74 -0.57 -3.18; O -1.84 0.22 2.90; O -0.29 -2.45 -2.42", "imaginary_wavenumber_cm⁻¹": 202}, "end": {"hydrogen_is": "two H on metals", "hydrogen": [{"nearest_O_Å": 2.693, "its_metals": "Zn at 1.67 Å (3 O), Zn at 1.72 Å (2 O)", "other_H_Å": 3.031, "Bader_charge_e": -0.46}, {"nearest_O_Å": 2.677, "its_metals": "Zn at 1.58 Å (3 O)", "other_H_Å": 3.031, "Bader_charge_e": -0.4}]}, "end_over_the_start_eV": {"r²SCAN": 0.55, "HSE06": 0.53, "DD-PBE0": 0.54, "HISS": 0.51, "HSE06, relaxed": 0.53}, "barrier_eV": {"r²SCAN": 0.72, "HSE06": 0.7, "DD-PBE0": 0.71, "HISS": 0.7, "HSE06, relaxed": 0.71}, "barrier's_range_across_methods": {"eV": 0.03, "percent_of_their_mean": 4}, "zero-point_change_eV": -0.05, "rates": {"100 °C": {"prefactor_THz": 31.0, "log10_of_the_rate_per_second": {"r²SCAN": 3.7, "HSE06": 4.0, "DD-PBE0": 3.9, "HISS": 4.1, "HSE06, relaxed": 4.0}, "range_in_decades": 0.3, "H's_rate_over_D's": 1.6}, "250 °C": {"prefactor_THz": 24.0, "log10_of_the_rate_per_second": {"r²SCAN": 6.4, "HSE06": 6.6, "DD-PBE0": 6.5, "HISS": 6.7, "HSE06, relaxed": 6.6}, "range_in_decades": 0.2, "H's_rate_over_D's": 1.4}, "400 °C": {"prefactor_THz": 21.0, "log10_of_the_rate_per_second": {"r²SCAN": 7.9, "HSE06": 8.1, "DD-PBE0": 8.0, "HISS": 8.1, "HSE06, relaxed": 8.0}, "range_in_decades": 0.2, "H's_rate_over_D's": 1.4}}}, {"hop": "from two H on metals to one H on metal and a hydroxyl", "saddles_on_the_way": 2, "H_moves_Å": [0.04, 1.97], "film's_change": {"furthest_move": "Zn by 0.69 Å", "move_over_0.5_Å": "3 Zn and 1 O", "bonds_broken": "1 Ga–O and 3 Zn–O", "bonds_made": "2 Zn–O"}, "saddle": {"its_unstable_mode_moves_most": "H", "hydrogen": [{"nearest_O_Å": 2.715, "its_metals": "Zn at 1.65 Å (3 O), Zn at 1.78 Å (2 O)", "other_H_Å": 3.323, "Bader_charge_e": -0.44}, {"nearest_O_Å": 1.411, "next_O_Å": 2.67, "between_those_O_Å": 2.92, "nearest_O's_metals": "Ga at 1.80 Å (4 O), Zn at 1.95 Å (5 O)", "its_metals": "Ga at 1.69 Å (3 O), Zn at 2.11 Å (2 O)", "other_H_Å": 3.323, "Bader_charge_e": 0.01}], "atoms_within_3.5_Å_of_the_moving_H_xyz": "H 0.00 0.00 0.00; O 0.79 -1.15 -0.19; Ga 0.09 0.64 1.56; Zn -1.19 1.64 -0.61; Ga -0.09 -1.88 -1.58; O -1.83 -1.27 -1.46; O 1.95 1.18 1.52; O 0.19 -0.85 2.74; Zn 1.30 -2.25 1.34; O -0.29 1.83 -2.30; O -2.50 -0.88 1.58; H -0.70 3.25 -0.03; O -0.84 1.75 2.73", "imaginary_wavenumber_cm⁻¹": 1209}, "end": {"hydrogen_is": "one H on metal and a hydroxyl", "hydrogen": [{"nearest_O_Å": 2.651, "its_metals": "Zn at 1.68 Å (3 O), Zn at 1.86 Å (2 O)", "other_H_Å": 4.088, "Bader_charge_e": -0.45}, {"nearest_O_Å": 0.975, "next_O_Å": 2.53, "between_those_O_Å": 3.14, "nearest_O's_metals": "Ga at 1.86 Å (4 O), Zn at 2.07 Å (5 O)", "other_H_Å": 4.088, "Bader_charge_e": 0.56}], "trapped_electrons": {"of_the_highest_filled_level": "Ga with 3 O has 23% (and gains 0.86 e), Zn with 2 O has 15% (and gains 0.39 e)", "closest_of_those_metals": "Ga–Zn at 2.51 Å, against 3.30 in the perfect film"}}, "end_over_the_start_eV": {"r²SCAN": 0.69, "HSE06": 0.6, "DD-PBE0": 0.63, "HISS": 0.7, "HSE06, relaxed": 0.6}, "barrier_eV": {"r²SCAN": 1.33, "HSE06": 1.34, "DD-PBE0": 1.39, "HISS": 1.49, "HSE06, relaxed": 1.34}, "barrier's_range_across_methods": {"eV": 0.16, "percent_of_their_mean": 12}, "zero-point_change_eV": -0.06, "rates": {"100 °C": {"prefactor_THz": 240.0, "log10_of_the_rate_per_second": {"r²SCAN": -3.6, "HSE06": -3.7, "DD-PBE0": -4.4, "HISS": -5.8, "HSE06, relaxed": -3.8}, "range_in_decades": 2.2, "H's_rate_over_D's": 3.6}, "250 °C": {"prefactor_THz": 96.0, "log10_of_the_rate_per_second": {"r²SCAN": 1.1, "HSE06": 1.1, "DD-PBE0": 0.6, "HISS": -0.4, "HSE06, relaxed": 1.0}, "range_in_decades": 1.5, "H's_rate_over_D's": 2.2}, "400 °C": {"prefactor_THz": 67.0, "log10_of_the_rate_per_second": {"r²SCAN": 3.8, "HSE06": 3.8, "DD-PBE0": 3.4, "HISS": 2.6, "HSE06, relaxed": 3.8}, "range_in_decades": 1.2, "H's_rate_over_D's": 1.8}}}, {"hop": "from two H on metals to H₂", "saddles_on_the_way": 2, "H_moves_Å": [1.2, 3.22], "film's_change": {"furthest_move": "O by 0.87 Å", "move_over_0.5_Å": "1 O and 2 Zn", "bonds_broken": "1 Ga–O and 1 Zn–O", "bonds_made": "1 Zn–O"}, "saddle": {"its_unstable_mode_moves_most": "H", "hydrogen": [{"nearest_O_Å": 2.691, "its_metals": "Zn at 1.79 Å (3 O), Zn at 2.20 Å (2 O)", "other_H_Å": 1.132, "Bader_charge_e": -0.3}, {"nearest_O_Å": 2.564, "its_metals": "Zn at 1.75 Å (2 O), Zn at 1.86 Å (3 O)", "other_H_Å": 1.132, "Bader_charge_e": -0.16}], "atoms_within_3.5_Å_of_the_moving_H_xyz": "H 0.00 0.00 0.00; H -0.69 0.49 -0.75; Zn -0.27 -1.65 -0.50; Zn 0.47 -0.49 1.74; Zn -0.57 1.96 1.53; O -1.38 0.31 2.14; O -2.14 -1.84 0.05; O 0.95 -1.83 -1.94; Zn -2.19 1.39 -1.15; Zn 2.03 -0.29 -2.04; O 1.40 1.53 -2.26; O 0.91 2.92 0.74; Zn 2.45 2.05 0.01; Zn -2.99 -0.16 1.13; O 3.18 0.32 -0.53; O 1.76 0.63 2.66; O -2.18 2.37 0.47; O 0.12 -2.15 2.76", "imaginary_wavenumber_cm⁻¹": 1000}, "end": {"hydrogen_is": "H₂", "hydrogen": [{"nearest_O_Å": 2.468, "other_H_Å": 0.75, "Bader_charge_e": -0.01}, {"nearest_O_Å": 2.51, "other_H_Å": 0.75, "Bader_charge_e": -0.02}], "trapped_electrons": {"of_the_highest_filled_level": "Ga with 3 O has 20% (and gains 0.81 e), Zn with 3 O has 14% (and gains 0.31 e), Zn with 3 O has 6% (and gains 0.10 e)", "closest_of_those_metals": "Ga–Zn at 2.53 Å, against 3.30 in the perfect film"}}, "end_over_the_start_eV": {"r²SCAN": 0.27, "HSE06": 0.24, "DD-PBE0": 0.27, "HISS": 0.28, "HSE06, relaxed": 0.24}, "barrier_eV": {"r²SCAN": 1.88, "HSE06": 2.02, "DD-PBE0": 2.12, "HISS": 2.23, "HSE06, relaxed": 2.02}, "barrier's_range_across_methods": {"eV": 0.35, "percent_of_their_mean": 17}, "zero-point_change_eV": -0.12, "rates": {"100 °C": {"prefactor_THz": 2600.0, "log10_of_the_rate_per_second": {"r²SCAN": -9.9, "HSE06": -11.9, "DD-PBE0": -13.2, "HISS": -14.7, "HSE06, relaxed": -11.9}, "range_in_decades": 4.7, "H's_rate_over_D's": 3.9}, "250 °C": {"prefactor_THz": 880.0, "log10_of_the_rate_per_second": {"r²SCAN": -3.1, "HSE06": -4.5, "DD-PBE0": -5.5, "HISS": -6.5, "HSE06, relaxed": -4.5}, "range_in_decades": 3.4, "H's_rate_over_D's": 2.4}, "400 °C": {"prefactor_THz": 550.0, "log10_of_the_rate_per_second": {"r²SCAN": 0.7, "HSE06": -0.4, "DD-PBE0": -1.1, "HISS": -1.9, "HSE06, relaxed": -0.4}, "range_in_decades": 2.6, "H's_rate_over_D's": 2.0}}}]}], "note_on_the_runs": "A run of rough relaxations has up to four, with the time of all and the steps of the longest.", "run_times": ["rough r²SCAN relaxations of a search, in our DFT code, 16 runs (157 atoms): 510 to 1,301 s each on 4 vCPUs (AMD EPYC, Intel Xeon).", "rough r²SCAN bands, with their saddles and descents, in our DFT code, 28 runs (157 atoms): 155 to 5,838 s each on 4 vCPUs (AMD EPYC, Intel Xeon).", "r²SCAN saddle search and single point, in our DFT code, 4 runs (157 atoms): 209 to 673 s each on 8 vCPUs (AMD EPYC, Intel Xeon).", "single points in HSE06, DD-PBE0, HISS, with the search for lower states, in our DFT code, 6 runs (157 atoms): 36 to 96 s each on one H100.", "HSE06 saddle search and single point, in our DFT code, 3 runs (157 atoms): 22 to 24 s each on one H100.", "r²SCAN relaxation and single point, in our DFT code, 3 runs (157 atoms): 269 to 324 s each on 8 vCPUs (Intel Xeon).", "HSE06 relaxation and single point, in our DFT code, 3 runs (157 atoms): 21 to 30 s each on one H100.", "the whole cell's rough r²SCAN force constants, by finite differences, in our DFT code, 4 runs (157 atoms): 155 to 183 s each on one H100."]}